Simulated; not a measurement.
{"reaction": "WH3F3 + AlH3 → WH4F2 + AlH2F", "what": "Exchange of ligands in the gas: F on W changes places with H on the Al of AlH3.", "about": "One reaction of two uncharged molecules in the gas. The first is a precursor for atomic layer or chemical vapour deposition, a fragment of one or the product of its earlier exchanges, and the other a co-reactant, etchant, by-product or radical that it may meet. Such reactions run where doses overlap, and are only analogues of those on a surface. The reaction was listed by rule, so the same pair may react faster in another way, and its molecules may never have been made. Each is taken as a monomer, though some, such as BH3 and many of Al's, dimerise. Formulas show which atoms are joined, and no multiple bonds.", "method": {"program": "PySCF 2.15.1, in Gaussian basis sets with density fitting. Elements beyond Kr have scalar-relativistic core potentials, and lighter ones no relativity.", "search": "The learned potential OrbMol-v2 searched each molecule's shapes, conformers and spins. It sought the path from random guesses with the bonds half made, and by drawing the free molecules together, and followed each saddle down on both sides. Isomers of one complex are taken to interconvert freely.", "structures": "The lowest few forms of each molecule and the lowest path's saddles were relaxed in ωB97X-D3(BJ), in def2-TZVP with def2-SVP on C and H. So were that path's intermediates, and the reactants' complex and the deepest one where the potential binds them by over 34 kJ/mol, in one whole spin. That functional also gave the harmonic vibrations (by finite differences), the dipoles, the Mayer bond orders and the Hirshfeld charges, whose free atoms are spherical, spin-restricted Hartree–Fock ones.", "energies": "Single points on those structures in def2-TZVPD, with no counterpoise correction. ωB97M-V is the main method, and each molecule has the spin that is lowest in it. Open shells are unrestricted, and so is a singlet saddle, pair's complex or molecule with a partly filled d shell, where ωB97X-D3(BJ) finds that lower. Those states were tested for stability only in that functional, from which the others start. The d⁰ molecules of Cr, Ru and Os were tested too, unless a doubt says otherwise, but are taken as open shells only where all four functionals prefer that by 8 kJ/mol or more, since exact exchange favours it. Other singlet molecules are restricted and untested. r²SCAN has no exact exchange, and usually puts barriers too low. Spin–orbit coupling is left out, but for the levels of free O, OH and halogen atoms, which are from separate first-order PBE0 runs in our DFT code.", "CCSD(T)": "On restricted Hartree–Fock orbitals with a frozen core, in def2-TZVPP, plus MP2's change on going to def2-QZVPP. It isn't extrapolated to a complete basis. Transition metals' outer s and p shells, and the d shells of Ga to Br and In to I, are correlated in these valence bases with no counterpoise correction, which overbinds their saddles and complexes (by up to 26 kJ/mol, or 39%, in a few tests in MP2).", "thermal_terms": "Ideal gases at 1 bar, of rigid rotors with unscaled harmonic vibrations, each in one conformer. The entropy of modes under about 100 cm⁻¹ is damped by Grimme's formula. All the methods share these terms.", "rates": "Transition-state theory from the free reactants over each saddle, with Eckart's tunnelling. That is in series with their meeting, as hard spheres 5 Å across, and with the products' parting, by detailed balance with such a meeting (or for a single product, with its falling apart at kT/h). They're forward rates, in the limit of high pressure, with any complex in a steady state. An error of 10 kJ/mol changes one eightfold at 300 °C. The shared entropies' error can be tenfold too, and isn't in the spread."}, "known_errors": ["Against measurements on small molecules, ωB97M-V missed three of our five marks. Its reaction enthalpies are off by 7 kJ/mol on average (8%) in 27 cases with no transition metal, which passed, and by 20 (24%) in 14 with one, which missed. Its 16 rates of abstraction are off threefold on average, which passed. Its 12 other rates are off twentyfold, and their changes between like cases by 106%, which missed. The worst are its only two of transition metals: Ti(NMe2)4 with NH3 is ten million times too slow, for no known reason, and Fe(CO)4 with H2, which changes spin, 20,000 times too fast. Its 20 activation energies are off by 7 kJ/mol (42%), which missed. In that order CCSD(T), which lacks that Ti case, is off by 6%, 16%, elevenfold, eightfold and 21%. Four more cases have no calculated rate. Nearly all the rates are of silanes and germanes, and none is of Mo, W, Ru, Rh or Ir, nor of an exchange between centres, a silylation, an addition to an oxo or a transfer of O.", "In 47 random cases with a rate, most of them small, a separate search from other random starts gave one over ten times higher in 1 (2%), by 300,000 times, and over ten times lower in 2.", "DFT refines only the potential's lowest saddle for a stage, unless that fails. "], "molecules": {"WH3F3": {"spin": "singlet", "reacting_bonds": ["W–F 1.82 Å, order 1.13"], "charges_e": ["W +0.69"], "dipole_D": 1.42, "symmetry_number": 1}, "AlH3": {"spin": "singlet", "reacting_bonds": ["Al–H 1.59 Å, order 0.95"], "charges_e": ["Al +0.49"], "dipole_D": 0.0, "symmetry_number": 6}, "WH4F2": {"search": "This form is from a further search, which made its ligands change places. It's 38 kJ/mol under the first search's in ωB97M-V, from which the path was sought.", "spin": "singlet", "reacting_bonds": ["W–H 1.68 Å, order 0.91"], "charges_e": ["W +0.62"], "dipole_D": 0.8, "symmetry_number": 1}, "AlH2F": {"spin": "singlet", "reacting_bonds": ["Al–F 1.66 Å, order 1.08"], "charges_e": ["Al +0.61"], "dipole_D": 1.37, "symmetry_number": 2}}, "reaction_enthalpy_at_298_K_kJ_mol": {"ωB97M-V": -64.5, "PW6B95-D3(BJ)": -67.9, "PBE0-D3(BJ)": -68.4, "r²SCAN-D4": -59.9, "CCSD(T)": -70.1, "range": "10.2 kJ/mol, 15% of their mean size", "signs": "agree"}, "of_which_zero_point_kJ_mol": 9.8, "reaction_entropy_at_298_K_J_mol_K": 5.7, "ωB97M-V_reaction_free_energy_at_1_bar_kJ_mol": {"100 °C": -66.7, "200 °C": -67.2, "300 °C": -67.7, "400 °C": -68.1}, "paths": [{"whole_spin": "singlet", "tries": 64, "path": "The lowest found. A lower one may exist.", "stages": [{"no_barrier": "On the potential the free reactants can fall together into an intermediate with both the old and the new bonds with no barrier. ωB97X-D3(BJ) single points at 24 places on that approach, from +2 to -192 kJ/mol over those molecules in their lowest spins, show none over 4 kJ/mol, though one between two of them wouldn't show, and that functional and basis tend to bind more than ωB97M-V does."}, {"no_barrier": "On the potential the free products can fall together into an intermediate with both the old and the new bonds with no barrier. ωB97X-D3(BJ) single points at 17 places on that approach, from +47 to -125 kJ/mol over those molecules in their lowest spins, show none over 4 kJ/mol, though one between two of them wouldn't show, and that functional and basis tend to bind more than ωB97M-V does."}], "lowest_complexes_found": [{"what": "the products' complex", "enthalpy_over_the_free_reactants_at_298_K_kJ_mol": {"ωB97M-V": -253.3, "PW6B95-D3(BJ)": -260.5, "PBE0-D3(BJ)": -254.9, "r²SCAN-D4": -249.3, "range": "11.2 kJ/mol, 4% of their mean size", "signs": "agree"}, "entropy_at_298_K_J_mol_K": -149.6, "parting": ["W–F 3.93 Å, order 0.00", "Al–H 2.60 Å, order 0.03"], "forming": ["W–H 1.69 Å, order 0.91", "Al–F 1.65 Å, order 1.09"], "other_bonds_between_the_two": ["W–Al 2.90 Å, order 0.23", "W–H 1.76 Å, order 0.62", "F–Al 1.72 Å, order 0.80"], "charge_on_the_first_reactants_atoms_e": -0.26}, {"what": "an intermediate with both the old and the new bonds", "enthalpy_over_the_free_reactants_at_298_K_kJ_mol": {"ωB97M-V": -172.6, "PW6B95-D3(BJ)": -170.9, "PBE0-D3(BJ)": -168.5, "r²SCAN-D4": -173.8, "range": "5.3 kJ/mol, 3% of their mean size", "signs": "agree"}, "entropy_at_298_K_J_mol_K": -159.8, "parting": ["W–F 2.16 Å, order 0.30", "Al–H 1.75 Å, order 0.47"], "forming": ["W–H 1.93 Å, order 0.39", "Al–F 1.80 Å, order 0.64"], "other_bonds_between_the_two": ["W–Al 2.93 Å, order 0.17"], "charge_on_the_first_reactants_atoms_e": 0.01}, {"what": "the reactants' complex", "enthalpy_over_the_free_reactants_at_298_K_kJ_mol": {"ωB97M-V": -95.7, "PW6B95-D3(BJ)": -104.6, "PBE0-D3(BJ)": -107.2, "r²SCAN-D4": -114.8, "range": "19.1 kJ/mol, 18% of their mean size", "signs": "agree"}, "entropy_at_298_K_J_mol_K": -152.7, "parting": ["W–F 1.83 Å, order 1.11", "Al–H 1.72 Å, order 0.52"], "forming": ["W–H 1.94 Å, order 0.36", "Al–F 3.07 Å, order 0.00"], "other_bonds_between_the_two": ["W–Al 2.79 Å, order 0.36", "H–Al 1.82 Å, order 0.32"], "charge_on_the_first_reactants_atoms_e": -0.02}]}], "rates": {"no_saddle": "The methods enter only by the reaction's free energy, so their agreement says nothing of the rate's error.", "°C": [100, 200, 300, 400], "log10_rate_constant_cm3_per_molecule_and_s": {"hard spheres": [-9.4, -9.3, -9.3, -9.2]}, "ωB97M-V_log10_chance_per_collision": [0.0, 0.0, 0.0, 0.0], "ωB97M-V_limited_at_300_°C_by": "the reactants' meeting, so this is only a ceiling, and the need to line up can make the real rate far lower"}, "doubts": ["Some of these results are doubtful; see the notes after them."], "notes_on_the_results": {"doubts": ["At 100 °C and 1 bar a complex's free energy in ωB97M-V is 130 kJ/mol under both the free reactants' and the products'. So once collisions have cooled it the pair can be held there, and the products may come far more slowly than this rate, which counts only free reactants."]}, "run_times": ["search over shapes, conformers and spins, with the learned potential OrbMol-v2, 4 runs (4 to 7 atoms): 10 to 18 s each on 4 vCPUs (AMD EPYC, Intel Xeon).", "ωB97X-D3(BJ) relaxations and vibrations, and single points in four functionals, in PySCF, 4 runs (7 atoms): 99 to 187 s each on 8 vCPUs (AMD EPYC).", "search for forms with the ligands in other places, with the learned potential OrbMol-v2, 3 runs (7 atoms): 16 to 34 s each on 4 vCPUs (AMD EPYC, Intel Xeon).", "ωB97X-D3(BJ) relaxations and vibrations, and single points in four functionals, in PySCF, 3 runs (4 to 7 atoms): 15 to 269 s each on 4 vCPUs (AMD EPYC, Intel Xeon).", "search for a reaction's path, with the learned potential OrbMol-v2 (11 atoms): 247 s on 16 vCPUs (AMD EPYC).", "ωB97X-D3(BJ) single points along a path, in PySCF, 2 runs (11 atoms): 139 to 149 s each on 8 vCPUs (AMD EPYC).", "ωB97X-D3(BJ) relaxation of a complex, its vibrations, and single points in four functionals, in PySCF, 3 runs (11 atoms): 372 to 806 s each on 8 vCPUs (AMD EPYC, Intel Xeon).", "CCSD(T) in a triple-zeta basis, and MP2 in that and a quadruple-zeta one, in PySCF, 2 runs (7 atoms): 212 to 295 s each on 8 vCPUs (AMD EPYC).", "CCSD(T) in a triple-zeta basis, and MP2 in that and a quadruple-zeta one, in PySCF, 2 runs (4 atoms): 7 to 49 s each on 4 vCPUs (AMD EPYC)."]}